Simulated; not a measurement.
{"formula": "Sc4AgZn3", "space_group": "P4/mmm", "property": "plasma frequency and Fermi velocity", "method": {"name": "r²SCAN", "program": "The DFT code and BoltzTraP2 26.3.1", "known_error": "In our tests on 28 metals, its plasma frequencies missed the measured ones by 13% in the median and were mostly too high, most of all in the magnets Fe and FeSn, at 1.7 and 2.6 times the measured."}, "notes": ["BoltzTraP2 interpolated the bands from 330 irreducible k-points. The sums over the Fermi surface are at 300 K, without spin–orbit coupling. The plasma frequency is Drude's, unscreened. All electrons are taken to have one mean free path λ, which isn't calculated. Correlations that make electrons heavier are left out."], "structure": {"cell": {"a": 3.35, "c": 13.418}, "sites": [["Sc", "2g", 0, 0, 0.1309], ["Sc", "2g", 0, 0, 0.377], ["Ag", "1c", 0.5, 0.5, 0], ["Zn", "1d", 0.5, 0.5, 0.5], ["Zn", "2h", 0.5, 0.5, 0.2549]], "relaxed_in": "r²SCAN", "starting_structure": "a guess, made by putting other elements into a known structure and scaling its cell"}, "values": {"plasma_frequency_eV": 4.09, "rms_fermi_velocity_1e5_m_per_s": 4.08, "resistivity_times_mean_free_path_1e-16_ohm_m2": 12.7, "lowest_plasma_frequency_eV": 3.73, "highest_plasma_frequency_eV": 4.26, "resistivity_times_mean_free_path_along_best_axis_1e-16_ohm_m2": 11.8, "resistivity_times_mean_free_path_along_worst_axis_1e-16_ohm_m2": 15.0}, "ground_state": {"method": "r²SCAN", "program": "dft", "energy_above_hull_meV_per_atom": 0, "magnetic_order": "none"}, "notes_on_the_results": {"notes": ["The plasma frequency is 4.26 eV in the ab plane and 3.73 along c, with a root mean square of 4.09. On their own k-mesh, these sums have 0.72 states per eV and atom at the Fermi level.", "The resistivity times λ is 11.8 × 10⁻¹⁶ Ω m² in the ab plane and 15.0 along c, with a harmonic mean of 12.7."]}, "run_times": {"this_property": ["r²SCAN single point with band energies, 2 runs (8 atoms, 288 k-points): 26 s (bands at 63 k-points) and 37 s (bands at 144 k-points) on 4 vCPUs (Intel Xeon).", "r²SCAN single point with band energies, 3 runs (8 atoms, 288 k-points): from 19 s (bands at 320 k-points) to 20 s (bands at 330 k-points) on 16 vCPUs (Intel Xeon), summing to 58 s.", "BoltzTraP2, band interpolation and Boltzmann transport, 3 runs (8 atoms): from 5 s (7 bands, 144 irreducible k-points) to 8 s (8 bands, 330 irreducible k-points) on 4 vCPUs (AMD EPYC), summing to 19 s.", "Together these used 21 vCPU-minutes."]}}